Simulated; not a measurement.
{"material": "amorphous Si₈₇La₁₃ oxynitride with 27% N", "family": "silicate, aluminate and oxynitride glasses", "design": {"Al": 0, "Mg": 0, "Sr": 0, "La": 13, "Y": 0, "Sc": 0, "Ta": 0, "Ti": 0, "nitrogen": 27}, "nominal_atomic_percent": {"Si": 32.16, "La": 4.81, "O": 46.01, "N": 17.02}, "method": "One small cell of this glass, which a learned potential quenched from the melt. r²SCAN in the DFT code relaxed the atoms without spin, in a cell whose volume the potential had set, and HSE06 was run on the result. A gap lies between a cell's highest filled and lowest empty levels at Γ, so tail and defect states count. The formation energy is from the elements' crystals and O₂ and N₂ molecules, with no correction. The quench is many orders of magnitude faster than any real melt's, and the glass has no hydrogen or pores, so a deposited film may be denser or lighter. This composition may crystallise, unmix or lose nitrogen when it is really melted.", "check_against_measurements": "None of these values has been checked against measurements.", "atoms_in_the_cell": {"La": 4, "N": 14, "O": 37, "Si": 26}, "shows_crystalline_order": false, "formation_energy_ev_per_atom": -2.405, "r2scan_gap_ev": 3.044, "hse06_gap_ev": 4.705, "relaxation": {"converged": true, "steps": 7, "energy_change_ev": -0.127, "largest_force_left_ev_per_angstrom": 0.018}, "structure_from_the_learned_potential": {"cubic_cell_side_angstrom": 10.335, "positions_angstrom": {"La": [[4.929, 0.095, 3.155], [5.785, 6.74, 0.378], [9.222, 10.327, 10.021], [6.354, 3.05, 9.638]], "N": [[3.711, 8.494, 1.69], [3.935, 6.172, 6.299], [2.444, 4.284, 4.8], [6.921, 5.602, 5.167], [1.497, 0.899, 3.143], [1.282, 3.403, 7.372], [9.387, 10.027, 4.592], [1.693, 6.09, 8.239], [4.386, 9.837, 9.426], [0.854, 1.722, 5.662], [3.008, 3.208, 2.18], [7.886, 3.805, 3.165], [10.266, 4.385, 9.692], [9.23, 6.04, 7.644]], "O": [[9.436, 6.142, 2.909], [7.558, 5.094, 9.693], [6.27, 2.02, 1.773], [2.281, 0.665, 7.77], [3.246, 0.799, 1.16], [4.252, 2.334, 4.657], [0.056, 3.917, 2.136], [9.23, 8.754, 2.028], [6.568, 6.108, 2.387], [6.995, 0.82, 9.46], [4.314, 6.485, 9.005], [0.874, 2.014, 0.676], [1.125, 7.426, 1.829], [5.016, 4.494, 3.695], [9.393, 6.838, 0.202], [4.936, 4.284, 0.453], [6.949, 9.511, 3.192], [4.785, 1.422, 7.177], [8.791, 7.596, 5.53], [1.202, 9.271, 5.163], [0.08, 8.384, 7.217], [2.956, 8.37, 7.574], [2.531, 3.971, 9.856], [5.467, 3.92, 6.703], [8.594, 2.703, 0.662], [4.855, 9.758, 5.278], [6.355, 9.627, 7.496], [1.993, 9.426, 9.868], [2.886, 6.824, 3.771], [1.18, 6.492, 5.764], [10.132, 4.176, 4.785], [3.174, 5.856, 1.385], [10.116, 1.126, 8.347], [8.657, 0.982, 2.393], [6.568, 6.475, 7.332], [6.517, 1.477, 5.609], [6.95, 8.7, 9.94]], "Si": [[7.971, 6.435, 6.389], [6.602, 5.023, 3.551], [9.059, 5.61, 9.379], [7.772, 2.374, 2.155], [5.668, 0.199, 6.379], [2.9, 9.698, 8.468], [6.097, 9.806, 9.127], [5.585, 5.581, 6.318], [3.383, 4.316, 0.877], [0.999, 1.64, 7.395], [2.63, 5.988, 5.139], [1.41, 4.45, 8.754], [10.002, 8.766, 5.627], [0.455, 6.752, 7.238], [8.505, 9.832, 3.151], [5.228, 2.472, 5.99], [9.467, 4.538, 3.329], [9.856, 7.227, 1.754], [2.705, 7.21, 2.193], [1.088, 3.447, 5.577], [0.734, 0.425, 4.512], [3.282, 6.774, 7.843], [3.634, 3.605, 3.752], [10.164, 3.29, 0.658], [3.338, 9.625, 0.502], [2.049, 1.738, 1.872]]}}, "structure_relaxed_by_dft": {"cubic_cell_side_angstrom": 10.335, "positions_angstrom": {"La": [[4.917, 0.083, 3.213], [5.81, 6.782, 0.374], [9.161, 0.035, 10.034], [6.344, 3.06, 9.678]], "N": [[3.713, 8.493, 1.686], [3.921, 6.183, 6.285], [2.432, 4.294, 4.785], [6.924, 5.61, 5.148], [1.508, 0.87, 3.128], [1.286, 3.404, 7.378], [9.402, 10.008, 4.587], [1.693, 6.107, 8.251], [4.402, 9.8, 9.435], [0.861, 1.715, 5.662], [3.022, 3.204, 2.18], [7.899, 3.8, 3.146], [10.274, 4.378, 9.693], [9.23, 6.037, 7.643]], "O": [[9.457, 6.132, 2.947], [7.553, 5.086, 9.669], [6.284, 2.006, 1.774], [2.285, 0.664, 7.768], [3.268, 0.803, 1.145], [4.22, 2.338, 4.665], [0.072, 3.909, 2.151], [9.19, 8.723, 2.041], [6.592, 6.106, 2.371], [6.984, 0.852, 9.429], [4.326, 6.478, 8.994], [0.902, 2.035, 0.676], [1.114, 7.429, 1.824], [5.02, 4.496, 3.691], [9.368, 6.791, 0.23], [4.947, 4.303, 0.484], [6.933, 9.477, 3.223], [4.799, 1.468, 7.193], [8.803, 7.573, 5.512], [1.217, 9.291, 5.2], [0.077, 8.377, 7.218], [2.965, 8.371, 7.57], [2.553, 3.988, 9.85], [5.461, 3.943, 6.651], [8.621, 2.681, 0.677], [4.759, 9.755, 5.335], [6.342, 9.638, 7.484], [2.002, 9.429, 9.871], [2.869, 6.849, 3.77], [1.158, 6.486, 5.759], [10.121, 4.164, 4.803], [3.155, 5.857, 1.388], [10.116, 1.125, 8.339], [8.656, 0.955, 2.404], [6.573, 6.481, 7.312], [6.455, 1.45, 5.53], [7.006, 8.742, 9.914]], "Si": [[7.971, 6.43, 6.378], [6.614, 5.024, 3.528], [9.053, 5.596, 9.381], [7.783, 2.354, 2.165], [5.627, 0.214, 6.378], [2.897, 9.694, 8.477], [6.111, 9.817, 9.109], [5.578, 5.605, 6.286], [3.391, 4.33, 0.885], [1.007, 1.637, 7.395], [2.614, 5.997, 5.125], [1.42, 4.461, 8.752], [10.02, 8.753, 5.62], [0.455, 6.757, 7.246], [8.481, 9.808, 3.171], [5.224, 2.489, 5.976], [9.482, 4.529, 3.338], [9.845, 7.215, 1.77], [2.696, 7.217, 2.184], [1.09, 3.442, 5.584], [0.746, 0.415, 4.505], [3.297, 6.783, 7.845], [3.637, 3.607, 3.756], [10.18, 3.293, 0.669], [3.339, 9.622, 0.505], [2.075, 1.724, 1.872]]}}, "run_times": ["a learned potential's quench at 7 K/ps in LAMMPS, 4 melts to a run, 4 runs (398 to 403 atoms): 5,073 to 5,853 s each on 4 vCPUs (AMD EPYC).", "a learned potential's quench of 6 small cells in LAMMPS (81 atoms): 207 s on 4 vCPUs (AMD EPYC).", "r²SCAN relaxation, 6 runs (79 to 81 atoms): 20 to 80 s each on 16 vCPUs (AMD EPYC, Intel Xeon).", "r²SCAN single point, 6 runs (79 to 81 atoms): 5 to 21 s each on 16 vCPUs (AMD EPYC, Intel Xeon).", "HSE06 single point, 6 runs (79 to 81 atoms): 12 to 60 s each on 16 vCPUs (AMD EPYC, Intel Xeon)."]}